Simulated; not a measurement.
{"reaction": "GeH4 + SiH2Cl2 → GeH3SiHCl2 + H2", "what": "Silylation in the gas: the SiHCl2 of SiH2Cl2 takes the place of H on Ge, and that leaves with its H.", "about": "One reaction of two uncharged molecules in the gas. The first is a precursor for atomic layer or chemical vapour deposition, a fragment of one or the product of its earlier exchanges, and the other a co-reactant, etchant, by-product or radical that it may meet. Such reactions run where doses overlap, and are only analogues of those on a surface. The reaction was listed by rule, so the same pair may react faster in another way, and its molecules may never have been made. Each is taken as a monomer, though some, such as BH3 and many of Al's, dimerise. Formulas show which atoms are joined, and no multiple bonds.", "method": {"program": "PySCF 2.15.1, in Gaussian basis sets with density fitting. Elements beyond Kr have scalar-relativistic core potentials, and lighter ones no relativity.", "search": "The learned potential OrbMol-v2 searched each molecule's shapes, conformers and spins. It sought the path from random guesses with the bonds half made, and by drawing the free molecules together, and followed each saddle down on both sides. Isomers of one complex are taken to interconvert freely.", "structures": "The lowest few forms of each molecule and the lowest path's saddles were relaxed in ωB97X-D3(BJ), in def2-TZVP with def2-SVP on C and H. So were that path's intermediates, and the reactants' complex and the deepest one where the potential binds them by over 34 kJ/mol, in one whole spin. That functional also gave the harmonic vibrations (by finite differences), the dipoles, the Mayer bond orders and the Hirshfeld charges, whose free atoms are spherical, spin-restricted Hartree–Fock ones.", "energies": "Single points on those structures in def2-TZVPD, with no counterpoise correction. ωB97M-V is the main method, and each molecule has the spin that is lowest in it. Open shells are unrestricted, and so is a singlet saddle, pair's complex or molecule with a partly filled d shell, where ωB97X-D3(BJ) finds that lower. Those states were tested for stability only in that functional, from which the others start. The d⁰ molecules of Cr, Ru and Os were tested too, unless a doubt says otherwise, but are taken as open shells only where all four functionals prefer that by 8 kJ/mol or more, since exact exchange favours it. Other singlet molecules are restricted and untested. r²SCAN has no exact exchange, and usually puts barriers too low. Spin–orbit coupling is left out, but for the levels of free O, OH and halogen atoms, which are from separate first-order PBE0 runs in our DFT code.", "CCSD(T)": "On restricted Hartree–Fock orbitals with a frozen core, in def2-TZVPP, plus MP2's change on going to def2-QZVPP. It isn't extrapolated to a complete basis. Transition metals' outer s and p shells, and the d shells of Ga to Br and In to I, are correlated in these valence bases with no counterpoise correction, which overbinds their saddles and complexes (by up to 26 kJ/mol, or 39%, in a few tests in MP2).", "thermal_terms": "Ideal gases at 1 bar, of rigid rotors with unscaled harmonic vibrations, each in one conformer. The entropy of modes under about 100 cm⁻¹ is damped by Grimme's formula. All the methods share these terms.", "rates": "Transition-state theory from the free reactants over each saddle, with Eckart's tunnelling. That is in series with their meeting, as hard spheres 5 Å across, and with the products' parting, by detailed balance with such a meeting (or for a single product, with its falling apart at kT/h). They're forward rates, in the limit of high pressure, with any complex in a steady state. An error of 10 kJ/mol changes one eightfold at 300 °C. The shared entropies' error can be tenfold too, and isn't in the spread."}, "known_errors": ["Against measurements on small molecules, ωB97M-V missed three of our five marks. Its reaction enthalpies are off by 7 kJ/mol on average (8%) in 27 cases with no transition metal, which passed, and by 20 (24%) in 14 with one, which missed. Its 16 rates of abstraction are off threefold on average, which passed. Its 12 other rates are off twentyfold, and their changes between like cases by 106%, which missed. The worst are its only two of transition metals: Ti(NMe2)4 with NH3 is ten million times too slow, for no known reason, and Fe(CO)4 with H2, which changes spin, 20,000 times too fast. Its 20 activation energies are off by 7 kJ/mol (42%), which missed. In that order CCSD(T), which lacks that Ti case, is off by 6%, 16%, elevenfold, eightfold and 21%. Four more cases have no calculated rate. Nearly all the rates are of silanes and germanes, and none is of Mo, W, Ru, Rh or Ir, nor of an exchange between centres, a silylation, an addition to an oxo or a transfer of O.", "In 47 random cases with a rate, most of them small, a separate search from other random starts gave one over ten times higher in 1 (2%), by 300,000 times, and over ten times lower in 2.", "DFT refines only the potential's lowest saddle for a stage, unless that fails. "], "molecules": {"GeH4": {"spin": "singlet", "reacting_bonds": ["Ge–H 1.53 Å, order 0.96"], "charges_e": ["Ge +0.24"], "dipole_D": 0.0, "symmetry_number": 12}, "SiH2Cl2": {"spin": "singlet", "reacting_bonds": ["H–Si 1.47 Å, order 0.94"], "dipole_D": 1.23, "symmetry_number": 2}, "GeH3SiHCl2": {"spin": "singlet", "reacting_bonds": ["Ge–Si 2.36 Å, order 0.96"], "charges_e": ["Ge +0.18"], "dipole_D": 1.48, "symmetry_number": 1}, "H2": {"spin": "singlet", "reacting_bonds": ["H–H 0.76 Å, order 1.00"], "dipole_D": 0.0, "symmetry_number": 2}}, "reaction_enthalpy_at_298_K_kJ_mol": {"ωB97M-V": 2.6, "PW6B95-D3(BJ)": -2.5, "PBE0-D3(BJ)": -6.2, "r²SCAN-D4": -5.1, "CCSD(T)": 1.1, "range": "8.8 kJ/mol, of values near zero", "signs": "differ"}, "of_which_zero_point_kJ_mol": -11.5, "reaction_entropy_at_298_K_J_mol_K": -9.8, "ωB97M-V_reaction_free_energy_at_1_bar_kJ_mol": {"100 °C": 6.6, "200 °C": 7.4, "300 °C": 8.0, "400 °C": 8.3}, "paths": [{"whole_spin": "singlet", "tries": 192, "path": "The lowest found. A lower one may exist.", "stages": [{"saddle_between": "the reactants' complex and the products' complex, by descents in DFT", "imaginary_mode_cm-1": "1309i", "enthalpy_over_the_free_reactants_at_298_K_kJ_mol": {"ωB97M-V": 265.7, "PW6B95-D3(BJ)": 250.7, "PBE0-D3(BJ)": 236.2, "r²SCAN-D4": 236.7, "CCSD(T)": 271.0, "range": "34.8 kJ/mol, 14% of their mean size", "signs": "agree"}, "of_which_zero_point_kJ_mol": 0.6, "entropy_at_298_K_J_mol_K": -132.9, "parting": ["Ge–H 1.85 Å, order 0.27", "H–Si 1.64 Å, order 0.55"], "forming": ["Ge–Si 2.66 Å, order 0.53", "H–H 1.19 Å, order 0.25"], "other_bonds_between_the_two": ["H–Si 1.59 Å, order 0.43"], "charge_on_the_first_reactants_atoms_e": 0.13, "structure_Å": "Ge 0.00 0.00 0.00; H -1.11 1.38 -0.51; H 0.07 0.71 1.37; H 1.37 0.01 -0.67; H -0.59 -1.40 0.17; Cl -0.70 -0.77 -2.96; Si -1.55 0.90 -1.96; H -1.92 2.14 -0.95; H -2.91 0.39 -1.78; Cl -0.89 2.33 -3.28"}]}], "rates": {"°C": [100, 200, 300, 400], "log10_rate_constant_cm3_per_molecule_and_s": {"ωB97M-V": [-50.0, -42.2, -37.1, -33.4], "PW6B95-D3(BJ)": [-47.9, -40.6, -35.7, -32.2], "PBE0-D3(BJ)": [-45.9, -39.0, -34.4, -31.1], "r²SCAN-D4": [-45.9, -39.0, -34.4, -31.1], "CCSD(T)": [-50.7, -42.8, -37.5, -33.8], "range": [4.8, 3.8, 3.1, 2.7]}, "ωB97M-V_log10_chance_per_collision": [-40.5, -32.8, -27.7, -24.0], "ωB97M-V_limited_at_300_°C_by": "a saddle", "ωB97M-V_tunnelling_factor_at_the_highest_saddle": [4.0, 2.2, 1.6, 1.4]}, "run_times": ["search over shapes, conformers and spins, with the learned potential OrbMol-v2, 4 runs (2 to 8 atoms): 10 to 14 s each on 4 vCPUs (Intel Xeon).", "ωB97X-D3(BJ) relaxations and vibrations, and single points in four functionals, in PySCF, 3 runs (2 to 5 atoms): 8 to 66 s each on 4 vCPUs (AMD EPYC).", "ωB97X-D3(BJ) relaxations and vibrations, and single points in four functionals, in PySCF (8 atoms): 168 s on 8 vCPUs (Intel Xeon).", "search for a reaction's path, with the learned potential OrbMol-v2, 2 runs (10 atoms): 178 to 407 s each on 16 vCPUs (AMD EPYC).", "ωB97X-D3(BJ) saddle search and vibrations, and single points in four functionals, in PySCF (10 atoms): 1,027 s on 8 vCPUs (AMD EPYC).", "CCSD(T) in a triple-zeta basis, and MP2 in that and a quadruple-zeta one, in PySCF, 2 runs (8 to 10 atoms): 542 to 581 s each on 8 vCPUs (AMD EPYC).", "CCSD(T) in a triple-zeta basis, and MP2 in that and a quadruple-zeta one, in PySCF, 3 runs (2 to 5 atoms): 4 to 63 s each on 4 vCPUs (AMD EPYC)."]}